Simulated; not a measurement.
{"material": "P3₁21 Te(10-10) on C2/c Bi₂Se₃O₁₀(11-1)", "family": "junctions of semiconductors and insulators", "design": {"substrate": "Bi2Se3O10", "film": "Te", "fit": 1}, "method": "One abrupt interface between two stoichiometric slabs in vacuum, at 0 K, with the film strained to the substrate. Indices are on the axes of each space group's standard setting. Each crystal was relaxed beforehand in r²SCAN+rVV10 in VASP. The learned potential PET-MAD ranked its faces and endings, and with D3 chose the arrangement, and but for magnetic metals and some other magnets set the film's thinning and inner displacements and each slab's far face, which DFT holds as they are. r²SCAN+rVV10 in our DFT code (PAW, 480 eV, dipole correction) relaxed up to 6 Å on each side of the interface, and the same atoms of each slab alone, for up to three pairs of endings. The values are those of the pair with the highest work of separation less the cost of its two cuts, which is the potential's less what the bare slabs gain in DFT. Band edges are those of the unstrained bulk crystals in HSE06, plus any spin–orbit shift, lined up by the atoms' potentials in each slab's middle, and followed to the interface along any field there. The spin–orbit shifts of Bi₂Se₃O₁₀ and Te are HSE06's own, on that build. They're how far the whole zone's edges move, against the mean potential, when the coupling is turned on.", "check_against_measurements": {"summary": "The valence offsets were compared with published measurements on 103 pairs, whatever face was measured, and the conduction offsets on 40, many of them derived from measured gaps. They were 0.91 and 0.93 eV off (root mean square). Half of the valence offsets were within 0.38 eV, but 19 missed by over 1 eV, and the worst by 3.9 eV. Sorted afterwards, those with a face that is said to be made neutral by a partly filled plane, or with a warning of a field, did no better than predicting no change, and those with a gap of over 6 eV were about 1.2 eV off. The work and the dipole are unchecked. About a fifth of the library was added after this comparison: most of its magnets, ordered alloys and semimetals, every crystal of over 24 atoms, and those with Pr, Nd or a noble gas.", "properties": {"valence offset": {"bar": "missed, with a mean error in a change of 0.92 eV, against a bar of 0.35 and 1.76 for predicting no change", "least_change_taken_as_resolved": "0.95 eV"}, "conduction offset": {"bar": "missed, with a mean error in a change of 0.70 eV, against a bar of 0.35 and 1.42 for predicting no change", "least_change_taken_as_resolved": "0.95 eV"}}}, "known_limit": "Our DFT code often warns that a k-mesh, which is shifted off Γ, lacks the crystal's symmetry. For 107 bulk crystals with that warning, the HSE06 gaps were within 0.1 eV of VASP's. Its effect on the slabs is untested.", "warnings": ["Only those faces of Bi₂Se₃O₁₀ that have small cells were tried, so it may have one of lower energy.", "Nothing tests how far the two crystals would react in time, or whether this interface could be grown. Other faces, endings or oxygen contents can give very different values."], "caution": "Some of these results are doubtful; see the notes after them.", "substrate": {"formula": "Bi2Se3O10", "space_group": "C2/c", "lattice_lengths_A": [15.754, 7.417, 8.029], "face": "(11-1)", "cells_in_the_ending": 1, "outer_planes_before_relaxing": "O, BiSeO at 1.4 Å, SeO₃ at 2.0 Å, O₃ at 2.4 Å", "on_the_relaxed_bare_face": "each element's outermost atom lies at a depth of 0.0 Å for O, 1.3 Å for Se and 1.4 Å for Bi", "hse06_gap_eV": 4.45, "r2scan_rvv10_gap_without_spin_orbit_coupling_eV": 3.95, "spin_orbit_coupling_included": true, "bare_ionisation_energy_eV": 7.93, "bare_electron_affinity_eV": 3.49}, "film": {"formula": "Te", "space_group": "P3_121", "lattice_lengths_A": [4.467, 4.467, 5.95], "face": "(10-10)", "cells_in_the_ending": 1, "outer_planes_before_relaxing": "Te, Te at 1.0 Å, Te at 2.1 Å", "note": "The lattice lengths are the unstrained crystal's, and the bare levels the strained film's.", "hse06_gap_eV": 0.36, "r2scan_rvv10_gap_without_spin_orbit_coupling_eV": 0.34, "spin_orbit_coupling_included": true, "bare_ionisation_energy_eV": 4.59, "bare_electron_affinity_eV": 4.23}, "fit": "6 cells of Te(10-10) on 2 of Bi₂Se₃O₁₀(11-1), with [2-42-3] along [011], in 159.5 Å² and 348 atoms; the film is strained by +2.7% and −2.6% in the plane and +0.5% along its normal", "values": {"valence_offset_eV": 3.13, "conduction_offset_eV": -0.96, "work_of_separation_J_per_m2": 0.21, "shortest_distance_across_A": 2.94, "interface_dipole_eV": -0.21, "alignment": "straddling (type I), with the lower conduction edge in Te and the higher valence edge in Te"}, "standard_errors": {"work_of_separation_J_per_m2": 0.02, "valence_offset_eV": 0.14, "conduction_offset_eV": 0.14, "interface_dipole_eV": 0.12, "shortest_distance_across_A": 0.05}, "definitions": {"valence_offset_eV": "The film's valence edge less the substrate's.", "conduction_offset_eV": "The film's conduction edge less the substrate's.", "work_of_separation_J_per_m2": "The energy to part the interface into two relaxed slabs, with the film still strained.", "shortest_distance_across_A": "The shortest distance between an atom of the substrate and one of the film.", "interface_dipole_eV": "How far joining raises the film's levels against the substrate's, from where a common vacuum level puts them.", "standard_errors": "Rough allowances for tied endings, a field in a slab, charge in r²SCAN's bands or a semimetal's gap on the k-mesh. They aren't statistical, and leave out the method's own error."}, "search": ["the learned potential PET-MAD, with D3's dispersion, relaxed 32 placings of 2 pairs of endings, and has a work of separation of 0.26 J/m² for this one", "Bi₂Se₃O₁₀ ends, before relaxing and in one cell of its face, in O, BiSeO at 1.4 Å, SeO₃ at 2.0 Å, O₃ at 2.4 Å", "Te ends, before relaxing and in one cell of its face, in Te, Te at 1.0 Å, Te at 2.1 Å", "Te is chiral, and the search may have laid it in either hand"], "other_endings": ["in the same DFT with Bi₂Se₃O₁₀ ending in O, O at 0.9 Å, Se at 1.3 Å, BiO₂ at 1.9 Å (the cut goes through a plane of BiO₃, and leaves it partly filled, with O), which ranks 0.02 J/m² behind: valence offset +3.41 eV, conduction offset −0.68 eV, dipole −0.45 eV and work of separation 0.24 J/m², with a bare ionisation energy of 8.45 eV for Bi₂Se₃O₁₀ and Te–O nearest across (its joined cell's furthest atom, of O, moved 2.28 Å; less sure, for a rearranged joined cell and a rearranged bare slab)", "another pair of endings ties with the first, in this ranking or in the potential's alone, so its values could have come first"], "bonding": "shortest distance across 2.94 Å (Te–O, the film's atom first); contacts within 1.17 times their covalent radii and 0.7 Å of both atoms' shortest: none", "structure": {"cell_A": [[5.962, 9.161, 0.0], [-11.451, 9.161, 0.0], [0.0, 0.0, 60.48]], "symbols": "O O Bi Se O O O Se O O O Bi O Se O O Se O Bi O O O Se O O O O Se Bi O O Bi Se O O O O Se O O O Bi O Se O O Se O Bi O O O Se O O O O Se Bi O O Bi Se O O O O Se O O O Bi O Se O O Se O Bi O O O Se O O O O Se Bi O O Bi Se O O O O Se O O O Bi O Se O O Se O Bi O O O Se O O O Se Bi O O O O Bi Se O O O Se O O O Bi O Se O O Se O Bi O O O Se O O O O Se Bi O O Bi Se O O O O Se O O O Bi O Se O O Se O Bi O O O Se O O O O Se Bi O O Bi Se O O O O Se O O O Bi O Se O O Se O Bi O O O Se O O O O Se Bi O O Bi Se O O O O Se O O O Bi O Se O O Se O Bi O O O Se O O O Se Bi O O Te Te Te Te Te Te Te Te Te Te Te Te Te Te Te Te Te Te Te Te Te Te Te Te Te Te Te Te Te Te Te Te Te Te Te Te Te Te Te Te Te Te Te Te Te Te Te Te Te Te Te Te Te Te Te Te Te Te Te Te Te Te Te Te Te Te Te Te Te Te Te Te Te Te Te Te Te Te Te Te Te Te Te Te Te Te Te Te Te Te Te Te Te Te Te Te Te Te Te Te Te Te Te Te Te Te Te Te", "substrate_atoms": 240, "positions_from_the_learned_potential_A": [[3.05, 7.75, 7.19], [-5.26, 14.66, 8.6], [-2.47, 7.98, 8.87], [2.71, 7.43, 8.73], [2.11, 5.89, 9.01], [-9.83, 9.84, 9.03], [4.14, 7.36, 9.63], [-0.96, 5.24, 9.25], [-9.14, 12.33, 9.3], [1.74, 8.56, 9.43], [-0.78, 6.9, 9.78], [-7.55, 13.67, 9.83], [-6.48, 11.66, 9.98], [-10.0, 11.1, 10.15], [-1.27, 4.34, 10.65], [-5.41, 17.86, 10.88], [-5.41, 11.16, 11.17], [-8.92, 10.63, 11.4], [0.72, 8.63, 11.57], [-5.81, 15.35, 11.78], [-8.5, 13.62, 11.85], [-6.19, 9.86, 11.95], [-5.86, 16.98, 12.29], [0.57, 5.76, 12.16], [-5.77, 12.34, 12.41], [2.77, 7.12, 12.49], [-0.11, 2.68, 12.65], [2.11, 5.65, 12.72], [-4.32, 13.97, 12.85], [-1.52, 7.89, 12.99], [0.83, 8.99, 13.92], [-7.77, 12.09, 14.06], [-0.01, 2.12, 14.19], [2.22, 5.06, 14.25], [-3.4, 9.78, 14.44], [-6.25, 13.69, 14.62], [-9.89, 11.08, 14.68], [2.42, 9.06, 14.69], [-5.96, 16.23, 14.87], [-0.79, 3.3, 15.05], [-6.32, 10.72, 15.14], [-1.38, 8.34, 15.2], [-0.5, 6.24, 15.29], [-6.75, 14.98, 15.72], [1.95, 8.22, 16.1], [-8.16, 12.63, 16.21], [0.54, 5.87, 16.59], [-5.7, 14.61, 17.02], [-4.82, 12.51, 17.11], [-8.59, 10.13, 17.17], [-5.41, 17.55, 17.27], [-0.25, 4.62, 17.44], [-8.62, 11.79, 17.62], [-5.01, 9.76, 17.63], [0.05, 7.16, 17.69], [-0.06, 1.91, 17.87], [3.03, 6.63, 18.06], [-3.45, 9.57, 18.12], [1.57, 8.76, 18.25], [-7.03, 11.86, 18.4], [-4.72, 12.94, 19.34], [-1.87, 6.88, 19.49], [3.15, 6.07, 19.61], [5.38, 9.01, 19.68], [2.51, 4.57, 19.86], [-0.35, 8.48, 20.05], [-6.74, 15.03, 20.11], [-0.39, 3.85, 20.12], [-8.76, 11.02, 20.3], [2.36, 7.25, 20.47], [-0.41, 5.5, 20.57], [-6.93, 12.29, 20.62], [-6.05, 10.19, 20.72], [-9.55, 9.77, 21.14], [-0.85, 3.01, 21.52], [-5.0, 16.58, 21.64], [-5.0, 9.82, 22.02], [-8.5, 9.39, 22.45], [1.08, 7.3, 22.54], [-5.43, 14.08, 22.6], [-8.21, 12.33, 22.69], [2.91, 8.57, 22.87], [-5.46, 15.74, 23.04], [0.89, 4.55, 23.06], [-5.5, 11.11, 23.12], [3.1, 5.86, 23.3], [0.23, 1.41, 23.49], [2.46, 4.35, 23.55], [-3.98, 12.7, 23.67], [-1.13, 6.65, 23.82], [1.21, 7.69, 24.75], [-7.4, 10.85, 24.81], [0.34, 0.83, 25.02], [-8.89, 12.94, 25.09], [-5.77, 17.66, 25.22], [-5.97, 12.5, 25.29], [-9.57, 9.91, 25.59], [2.82, 7.81, 25.41], [-5.6, 14.98, 25.84], [-0.53, 1.96, 25.92], [-5.85, 9.51, 25.9], [-1.0, 6.97, 26.1], [-0.04, 4.97, 26.4], [-6.35, 13.64, 26.57], [2.45, 6.87, 26.82], [-7.65, 11.31, 27.03], [1.06, 4.54, 27.64], [-5.24, 13.13, 27.73], [-4.17, 11.16, 27.88], [0.42, 8.71, 27.93], [-4.73, 16.35, 28.38], [0.24, 3.27, 28.48], [-8.08, 10.41, 28.38], [4.35, 8.48, 27.93], [0.83, 5.82, 28.77], [0.13, 0.45, 29.49], [-5.91, 17.26, 29.06], [2.19, 7.69, 28.78], [-6.57, 10.14, 29.14], [-6.68, 16.42, 30.24], [-5.66, 7.75, 7.19], [-2.52, 5.5, 8.6], [-5.22, 17.14, 8.87], [-5.99, 7.43, 8.73], [-6.59, 5.89, 9.01], [-1.12, 9.84, 9.03], [-4.57, 7.36, 9.63], [-3.71, 14.4, 9.25], [-0.44, 12.33, 9.3], [-6.96, 8.56, 9.43], [-3.53, 16.06, 9.78], [-4.81, 4.51, 9.83], [2.22, 11.66, 9.98], [-1.3, 11.1, 10.15], [-4.02, 13.51, 10.65], [-2.66, 8.7, 10.88], [3.3, 11.16, 11.17], [-0.22, 10.63, 11.4], [-7.99, 8.63, 11.57], [-3.07, 6.19, 11.78], [0.2, 13.62, 11.85], [2.51, 9.86, 11.95], [-3.11, 7.81, 12.29], [-2.17, 14.92, 12.16], [-3.03, 3.18, 12.41], [-5.94, 7.12, 12.49], [-2.86, 11.84, 12.65], [-6.6, 5.65, 12.72], [-1.57, 4.81, 12.85], [-4.26, 17.05, 12.99], [-7.87, 8.99, 13.92], [0.94, 12.09, 14.06], [-2.76, 11.28, 14.19], [-0.53, 14.22, 14.25], [-0.65, 0.62, 14.44], [-3.51, 4.53, 14.62], [-1.19, 11.08, 14.68], [-6.29, 9.06, 14.69], [-3.21, 7.07, 14.87], [-3.54, 12.46, 15.05], [2.39, 10.72, 15.14], [-10.09, 8.34, 15.2], [-3.25, 15.4, 15.29], [-4.0, 5.82, 15.72], [-6.75, 8.22, 16.1], [0.55, 12.63, 16.21], [-2.2, 15.03, 16.59], [-2.95, 5.44, 17.02], [-2.07, 3.35, 17.11], [0.11, 10.13, 17.17], [-2.66, 8.39, 17.27], [-2.99, 13.78, 17.44], [0.09, 11.79, 17.62], [3.69, 9.76, 17.63], [-8.66, 7.16, 17.69], [-2.8, 11.07, 17.87], [-5.68, 6.63, 18.06], [5.26, 9.57, 18.12], [-7.14, 8.76, 18.25], [1.67, 11.86, 18.4], [-1.97, 3.78, 19.34], [-4.61, 16.04, 19.49], [-5.56, 6.07, 19.61], [-3.33, 9.01, 19.68], [-0.24, 13.73, 19.86], [-9.05, 8.48, 20.05], [-3.99, 5.87, 20.11], [-3.13, 13.01, 20.12], [-0.05, 11.02, 20.3], [-6.34, 7.25, 20.47], [-3.16, 14.66, 20.57], [1.78, 12.29, 20.62], [2.66, 10.19, 20.72], [-0.84, 9.77, 21.14], [-3.59, 12.17, 21.52], [-2.25, 7.42, 21.64], [3.7, 9.82, 22.02], [0.2, 9.39, 22.45], [-7.62, 7.3, 22.54], [-2.69, 4.92, 22.6], [0.5, 12.33, 22.69], [-5.79, 8.57, 22.87], [-2.72, 6.57, 23.04], [-1.86, 13.71, 23.06], [3.21, 11.11, 23.12], [-5.61, 5.86, 23.3], [-2.52, 10.58, 23.49], [-0.29, 13.52, 23.55], [-1.24, 3.54, 23.67], [-3.88, 15.81, 23.82], [-7.45, 7.7, 24.86], [1.25, 10.79, 24.83], [-2.42, 9.97, 25.01], [-0.18, 12.95, 25.09], [-3.11, 8.51, 25.25], [-3.23, 3.18, 25.37], [-0.87, 9.79, 25.51], [-5.8, 7.88, 25.43], [-2.67, 5.58, 25.66], [-3.22, 11.19, 25.88], [2.71, 9.42, 25.96], [-3.76, 16.19, 26.12], [-2.83, 14.14, 26.22], [-3.56, 4.43, 26.53], [-5.88, 7.09, 26.96], [0.8, 11.29, 27.02], [-1.76, 13.74, 27.5], [-2.53, 3.91, 27.78], [-1.44, 1.98, 27.98], [-8.23, 8.76, 27.84], [-2.48, 6.97, 27.96], [-2.59, 12.53, 28.42], [0.57, 10.38, 28.42], [-4.32, 8.39, 29.31], [-2.01, 15.09, 28.51], [-2.32, 9.67, 28.21], [-2.69, 8.24, 28.98], [-6.58, 7.73, 28.88], [2.18, 10.19, 28.99], [-1.83, 8.06, 30.35], [-1.6, 3.89, 53.29], [0.36, 2.16, 52.37], [2.3, 3.91, 51.22], [-1.55, 1.57, 49.34], [0.43, 4.32, 48.31], [-9.14, 10.7, 47.28], [-1.51, 3.84, 45.48], [0.39, 2.03, 44.42], [2.35, 3.83, 43.39], [-1.55, 1.55, 41.59], [0.43, 4.32, 40.53], [-9.14, 10.7, 39.5], [-1.51, 3.84, 37.7], [0.39, 2.03, 36.64], [2.36, 3.8, 35.59], [-1.5, 1.42, 33.99], [0.41, 4.1, 32.65], [-9.18, 10.28, 31.79], [-7.32, 8.47, 53.29], [-5.37, 6.74, 52.37], [-3.43, 8.49, 51.22], [-7.28, 6.15, 49.34], [-5.3, 8.9, 48.31], [-3.41, 6.12, 47.28], [-7.24, 8.42, 45.48], [-5.33, 6.61, 44.42], [-3.37, 8.41, 43.39], [-7.28, 6.13, 41.59], [-5.3, 8.9, 40.53], [-3.41, 6.12, 39.5], [-7.24, 8.42, 37.7], [-5.33, 6.61, 36.64], [-3.37, 8.36, 35.61], [-7.29, 5.97, 33.58], [-5.3, 8.76, 32.63], [-3.36, 5.87, 31.6], [-1.52, 8.47, 53.29], [0.44, 6.74, 52.37], [2.38, 8.49, 51.22], [-1.48, 6.15, 49.34], [0.51, 8.9, 48.31], [2.39, 6.12, 47.28], [-1.44, 8.42, 45.48], [0.47, 6.61, 44.42], [2.43, 8.41, 43.39], [-1.48, 6.13, 41.59], [0.51, 8.9, 40.53], [2.39, 6.12, 39.5], [-1.44, 8.42, 37.7], [0.47, 6.61, 36.64], [2.41, 8.4, 35.64], [-1.44, 6.01, 33.65], [0.64, 8.84, 32.56], [2.49, 5.59, 31.63], [-7.25, 13.05, 53.29], [-5.29, 11.33, 52.37], [-3.35, 13.07, 51.22], [-7.2, 10.73, 49.34], [-5.22, 13.48, 48.31], [-3.33, 10.7, 47.28], [-7.16, 13.0, 45.48], [-5.26, 11.19, 44.42], [-3.29, 12.99, 43.39], [-7.2, 10.71, 41.59], [-5.22, 13.48, 40.53], [-3.33, 10.7, 39.5], [-7.16, 13.0, 37.7], [-5.26, 11.19, 36.64], [-3.28, 12.94, 35.61], [-7.23, 10.53, 33.77], [-5.23, 13.26, 32.71], [-3.42, 10.65, 31.81], [-1.44, 13.05, 53.29], [0.52, 11.33, 52.37], [-3.51, 3.91, 51.22], [-1.4, 10.73, 49.34], [-5.37, 4.32, 48.31], [2.47, 10.7, 47.28], [-1.36, 13.0, 45.48], [0.55, 11.19, 44.42], [-3.45, 3.83, 43.39], [-1.4, 10.71, 41.59], [-5.37, 4.32, 40.53], [2.47, 10.7, 39.5], [-1.36, 13.0, 37.7], [0.55, 11.19, 36.64], [-3.45, 3.8, 35.6], [-1.35, 10.55, 33.7], [0.66, 13.32, 32.57], [2.71, 10.52, 31.81], [4.28, 8.47, 53.29], [-5.21, 15.91, 52.37], [-9.23, 8.49, 51.22], [-7.12, 15.31, 49.34], [-11.1, 8.9, 48.31], [-3.26, 15.28, 47.28], [4.37, 8.42, 45.48], [-5.18, 15.77, 44.42], [-9.18, 8.41, 43.39], [-7.12, 15.29, 41.59], [-11.1, 8.9, 40.53], [-3.26, 15.28, 39.5], [4.37, 8.42, 37.7], [-5.18, 15.77, 36.64], [-9.18, 8.38, 35.6], [-7.17, 15.11, 33.75], [-5.16, 17.83, 32.9], [-3.31, 14.91, 31.6]], "relaxed_positions_A": [[3.05, 7.75, 7.19], [-5.26, 14.66, 8.6], [-2.47, 7.98, 8.87], [2.71, 7.43, 8.73], [2.11, 5.89, 9.01], [-9.83, 9.84, 9.03], [4.14, 7.36, 9.63], [-0.96, 5.24, 9.25], [-9.14, 12.33, 9.3], [1.74, 8.56, 9.43], [-0.78, 6.9, 9.78], [-7.55, 13.67, 9.83], [-6.48, 11.66, 9.98], [-10.0, 11.1, 10.15], [-1.27, 4.34, 10.65], [-5.41, 17.86, 10.88], [-5.41, 11.16, 11.17], [-8.92, 10.63, 11.4], [0.72, 8.63, 11.57], [-5.81, 15.35, 11.78], [-8.5, 13.62, 11.85], [-6.19, 9.86, 11.95], [-5.86, 16.98, 12.29], [0.57, 5.76, 12.16], [-5.77, 12.34, 12.41], [2.77, 7.12, 12.49], [-0.11, 2.68, 12.65], [2.11, 5.65, 12.72], [-4.32, 13.97, 12.85], [-1.52, 7.89, 12.99], [0.83, 8.99, 13.92], [-7.77, 12.09, 14.06], [-0.01, 2.12, 14.19], [2.22, 5.06, 14.25], [-3.4, 9.78, 14.44], [-6.25, 13.69, 14.62], [-9.89, 11.08, 14.68], [2.42, 9.06, 14.69], [-5.96, 16.23, 14.87], [-0.79, 3.3, 15.05], [-6.32, 10.72, 15.14], [-1.38, 8.34, 15.2], [-0.5, 6.24, 15.29], [-6.75, 14.98, 15.72], [1.95, 8.22, 16.1], [-8.16, 12.63, 16.21], [0.54, 5.87, 16.59], [-5.7, 14.61, 17.02], [-4.82, 12.51, 17.11], [-8.59, 10.13, 17.17], [-5.41, 17.55, 17.27], [-0.25, 4.62, 17.44], [-8.62, 11.79, 17.62], [-5.01, 9.76, 17.63], [0.05, 7.16, 17.69], [-0.06, 1.91, 17.87], [3.03, 6.63, 18.06], [-3.45, 9.57, 18.12], [1.57, 8.76, 18.25], [-7.03, 11.86, 18.4], [-4.72, 12.94, 19.34], [-1.87, 6.88, 19.49], [3.15, 6.07, 19.61], [5.38, 9.01, 19.68], [2.51, 4.57, 19.86], [-0.35, 8.48, 20.05], [-6.74, 15.03, 20.11], [-0.39, 3.85, 20.12], [-8.76, 11.02, 20.3], [2.36, 7.25, 20.47], [-0.41, 5.5, 20.57], [-6.93, 12.29, 20.62], [-6.05, 10.19, 20.72], [-9.55, 9.77, 21.14], [-0.85, 3.01, 21.52], [-5.0, 16.58, 21.64], [-5.0, 9.82, 22.02], [-8.5, 9.39, 22.45], [1.08, 7.3, 22.54], [-5.43, 14.08, 22.6], [-8.21, 12.33, 22.69], [2.91, 8.57, 22.87], [-5.46, 15.74, 23.04], [0.89, 4.55, 23.06], [-5.5, 11.11, 23.12], [3.1, 5.86, 23.3], [0.23, 1.41, 23.49], [2.46, 4.35, 23.55], [-3.98, 12.7, 23.67], [-1.13, 6.65, 23.82], [1.22, 7.67, 24.74], [-7.4, 10.85, 24.85], [0.34, 0.82, 25.02], [-8.88, 12.95, 25.09], [-5.76, 17.64, 25.2], [-5.97, 12.5, 25.28], [-9.58, 9.9, 25.59], [2.83, 7.81, 25.41], [-5.59, 14.98, 25.81], [-0.54, 1.94, 25.91], [-5.85, 9.51, 25.89], [-1.0, 6.94, 26.12], [-0.02, 4.94, 26.28], [-6.32, 13.64, 26.57], [2.47, 6.9, 26.83], [-7.68, 11.33, 27.03], [1.06, 4.61, 27.59], [-5.18, 13.15, 27.71], [-4.06, 11.18, 27.95], [0.39, 8.72, 27.9], [-4.82, 16.34, 28.32], [0.31, 3.3, 28.41], [-8.07, 10.44, 28.41], [4.3, 8.55, 27.9], [0.68, 5.91, 28.62], [0.18, 0.52, 29.31], [-5.94, 17.32, 29.0], [2.16, 7.74, 28.8], [-6.52, 10.11, 29.07], [-6.69, 16.58, 30.24], [-5.66, 7.75, 7.19], [-2.52, 5.5, 8.6], [-5.22, 17.14, 8.87], [-5.99, 7.43, 8.73], [-6.59, 5.89, 9.01], [-1.12, 9.84, 9.03], [-4.57, 7.36, 9.63], [-3.71, 14.4, 9.25], [-0.44, 12.33, 9.3], [-6.96, 8.56, 9.43], [-3.53, 16.06, 9.78], [-4.81, 4.51, 9.83], [2.22, 11.66, 9.98], [-1.3, 11.1, 10.15], [-4.02, 13.51, 10.65], [-2.66, 8.7, 10.88], [3.3, 11.16, 11.17], [-0.22, 10.63, 11.4], [-7.99, 8.63, 11.57], [-3.07, 6.19, 11.78], [0.2, 13.62, 11.85], [2.51, 9.86, 11.95], [-3.11, 7.81, 12.29], [-2.17, 14.92, 12.16], [-3.03, 3.18, 12.41], [-5.94, 7.12, 12.49], [-2.86, 11.84, 12.65], [-6.6, 5.65, 12.72], [-1.57, 4.81, 12.85], [-4.26, 17.05, 12.99], [-7.87, 8.99, 13.92], [0.94, 12.09, 14.06], [-2.76, 11.28, 14.19], [-0.53, 14.22, 14.25], [-0.65, 0.62, 14.44], [-3.51, 4.53, 14.62], [-1.19, 11.08, 14.68], [-6.29, 9.06, 14.69], [-3.21, 7.07, 14.87], [-3.54, 12.46, 15.05], [2.39, 10.72, 15.14], [-10.09, 8.34, 15.2], [-3.25, 15.4, 15.29], [-4.0, 5.82, 15.72], [-6.75, 8.22, 16.1], [0.55, 12.63, 16.21], [-2.2, 15.03, 16.59], [-2.95, 5.44, 17.02], [-2.07, 3.35, 17.11], [0.11, 10.13, 17.17], [-2.66, 8.39, 17.27], [-2.99, 13.78, 17.44], [0.09, 11.79, 17.62], [3.69, 9.76, 17.63], [-8.66, 7.16, 17.69], [-2.8, 11.07, 17.87], [-5.68, 6.63, 18.06], [5.26, 9.57, 18.12], [-7.14, 8.76, 18.25], [1.67, 11.86, 18.4], [-1.97, 3.78, 19.34], [-4.61, 16.04, 19.49], [-5.56, 6.07, 19.61], [-3.33, 9.01, 19.68], [-0.24, 13.73, 19.86], [-9.05, 8.48, 20.05], [-3.99, 5.87, 20.11], [-3.13, 13.01, 20.12], [-0.05, 11.02, 20.3], [-6.34, 7.25, 20.47], [-3.16, 14.66, 20.57], [1.78, 12.29, 20.62], [2.66, 10.19, 20.72], [-0.84, 9.77, 21.14], [-3.59, 12.17, 21.52], [-2.25, 7.42, 21.64], [3.7, 9.82, 22.02], [0.2, 9.39, 22.45], [-7.62, 7.3, 22.54], [-2.69, 4.92, 22.6], [0.5, 12.33, 22.69], [-5.79, 8.57, 22.87], [-2.72, 6.57, 23.04], [-1.86, 13.71, 23.06], [3.21, 11.11, 23.12], [-5.61, 5.86, 23.3], [-2.52, 10.58, 23.49], [-0.29, 13.52, 23.55], [-1.24, 3.54, 23.67], [-3.88, 15.81, 23.82], [-7.43, 7.68, 24.85], [1.24, 10.79, 24.86], [-2.43, 9.96, 25.01], [-0.17, 12.96, 25.09], [-3.12, 8.49, 25.21], [-3.24, 3.19, 25.37], [-0.88, 9.77, 25.49], [-5.79, 7.87, 25.44], [-2.69, 5.6, 25.61], [-3.25, 11.16, 25.87], [2.7, 9.43, 25.93], [-3.74, 16.14, 26.16], [-2.81, 14.08, 26.08], [-3.55, 4.44, 26.53], [-5.86, 7.13, 26.99], [0.75, 11.31, 27.0], [-1.74, 13.81, 27.4], [-2.5, 3.96, 27.75], [-1.38, 2.02, 28.0], [-8.26, 8.8, 27.88], [-2.52, 6.95, 27.92], [-2.47, 12.55, 28.34], [0.52, 10.39, 28.4], [-4.31, 8.45, 29.23], [-2.16, 15.21, 28.27], [-2.3, 9.64, 28.09], [-2.69, 8.24, 28.93], [-6.59, 7.77, 28.91], [2.14, 10.18, 28.93], [-1.8, 8.09, 30.27], [-1.56, 3.82, 53.23], [0.39, 2.1, 52.31], [2.33, 3.84, 51.16], [-1.52, 1.5, 49.28], [0.46, 4.26, 48.25], [-9.1, 10.63, 47.22], [-1.48, 3.77, 45.42], [0.42, 1.96, 44.36], [2.39, 3.76, 43.33], [-1.52, 1.48, 41.53], [0.46, 4.26, 40.47], [-9.1, 10.63, 39.44], [-1.48, 3.77, 37.64], [0.42, 1.96, 36.58], [2.38, 3.74, 35.55], [-1.49, 1.42, 33.95], [0.4, 4.09, 32.67], [-9.16, 10.34, 31.79], [-7.29, 8.4, 53.23], [-5.33, 6.68, 52.31], [-3.39, 8.42, 51.16], [-7.25, 6.08, 49.28], [-5.26, 8.84, 48.25], [-3.38, 6.05, 47.22], [-7.21, 8.35, 45.42], [-5.3, 6.55, 44.36], [-3.34, 8.34, 43.33], [-7.25, 6.06, 41.53], [-5.26, 8.84, 40.47], [-3.38, 6.05, 39.44], [-7.21, 8.35, 37.64], [-5.3, 6.55, 36.58], [-3.34, 8.31, 35.57], [-7.27, 6.01, 33.59], [-5.27, 8.79, 32.59], [-3.36, 5.81, 31.59], [-1.49, 8.4, 53.23], [0.47, 6.68, 52.31], [2.41, 8.42, 51.16], [-1.44, 6.08, 49.28], [0.54, 8.84, 48.25], [2.43, 6.05, 47.22], [-1.4, 8.35, 45.42], [0.5, 6.55, 44.36], [2.46, 8.34, 43.33], [-1.44, 6.06, 41.53], [0.54, 8.84, 40.47], [2.43, 6.05, 39.44], [-1.4, 8.35, 37.64], [0.5, 6.55, 36.58], [2.44, 8.34, 35.59], [-1.45, 6.0, 33.62], [0.63, 8.82, 32.51], [2.47, 5.61, 31.61], [-7.21, 12.98, 53.23], [-5.25, 11.26, 52.31], [-3.31, 13.0, 51.16], [-7.17, 10.67, 49.28], [-5.18, 13.42, 48.25], [-3.3, 10.63, 47.22], [-7.13, 12.93, 45.42], [-5.22, 11.13, 44.36], [-3.26, 12.92, 43.33], [-7.17, 10.64, 41.53], [-5.18, 13.42, 40.47], [-3.3, 10.63, 39.44], [-7.13, 12.93, 37.64], [-5.22, 11.13, 36.58], [-3.25, 12.89, 35.56], [-7.18, 10.55, 33.74], [-5.23, 13.32, 32.69], [-3.41, 10.71, 31.72], [-1.41, 12.98, 53.23], [0.55, 11.26, 52.31], [-3.47, 3.84, 51.16], [-1.36, 10.67, 49.28], [-5.34, 4.26, 48.25], [2.5, 10.63, 47.22], [-1.32, 12.93, 45.42], [0.58, 11.13, 44.36], [-3.42, 3.76, 43.33], [-1.36, 10.64, 41.53], [-5.34, 4.26, 40.47], [2.5, 10.63, 39.44], [-1.32, 12.93, 37.64], [0.58, 11.13, 36.58], [-3.43, 3.75, 35.56], [-1.34, 10.55, 33.6], [0.63, 13.32, 32.58], [2.7, 10.54, 31.8], [4.32, 8.4, 53.23], [-5.18, 15.84, 52.31], [-9.2, 8.42, 51.16], [-7.09, 15.25, 49.28], [-11.07, 8.84, 48.25], [-3.22, 15.21, 47.22], [4.4, 8.35, 45.42], [-5.14, 15.71, 44.36], [-9.14, 8.34, 43.33], [-7.09, 15.22, 41.53], [-11.07, 8.84, 40.47], [-3.22, 15.21, 39.44], [4.4, 8.35, 37.64], [-5.14, 15.71, 36.58], [-9.15, 8.33, 35.55], [-7.15, 15.14, 33.71], [-5.15, 17.85, 32.88], [-3.26, 15.0, 31.61]], "largest_force_eV_per_A": 0.051}, "notes_on_the_results": {"warnings": ["The joined cell has rearranged, moving an atom of O in Bi₂Se₃O₁₀ by 1.3 Å, and another search could end elsewhere.", "The comparison with measurements had no search of the whole zone, and took every spin–orbit shift from r²SCAN, so it doesn't test how the edges of Bi₂Se₃O₁₀ and Te are found here."]}, "run_times": ["structure search with the learned potential PET-MAD and D3 (348 atoms): 3,059 s on 16 vCPUs (AMD EPYC).", "r²SCAN+rVV10 potentials and edges of a bulk crystal in our DFT code, 2 runs (3 to 30 atoms): 4 to 12 s each on 16 vCPUs (AMD EPYC).", "HSE06 band edges of a bulk crystal in our DFT code (30 atoms): 10 s on 60 vCPUs (AMD EPYC).", "HSE06 band edges of a bulk crystal in our DFT code (3 atoms): 7 s on 16 vCPUs (AMD EPYC).", "r²SCAN+rVV10 relaxation of a slab in our DFT code, 2 runs (348 atoms): 1,391 to 2,042 s each on 60 vCPUs (AMD EPYC).", "r²SCAN+rVV10 single point of a slab in our DFT code, 2 runs (348 atoms): 316 to 366 s each on 60 vCPUs (AMD EPYC).", "r²SCAN+rVV10 relaxation of a slab in our DFT code, 3 runs (108 to 240 atoms): 224 to 375 s each on 16 vCPUs (AMD EPYC).", "r²SCAN+rVV10 single point of a slab in our DFT code, 3 runs (108 to 240 atoms): 186 to 310 s each on 16 vCPUs (AMD EPYC, Intel Xeon).", "HSE06 band edges of Bi₂Se₃O₁₀, at listed points and over the zone, in our DFT code (30 atoms): 31 s on 16 vCPUs (Intel Xeon).", "HSE06 band edges of Bi₂Se₃O₁₀ over the zone, without and with spin–orbit coupling, each started from r²SCAN, in our DFT code (30 atoms): 659 s on 16 vCPUs (Intel Xeon).", "HSE06 band edges of Te, at listed points and over the zone, in our DFT code (3 atoms): 18 s on 16 vCPUs (AMD EPYC).", "HSE06 band edges of Te over the zone, without and with spin–orbit coupling, each started from r²SCAN, in our DFT code (3 atoms): 130 s on 16 vCPUs (Intel Xeon)."]}